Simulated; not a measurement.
{"film": "amorphous In–Zn oxide (In:Zn = 2:1)", "defect": "one added F", "series": "Added F atoms in amorphous In–Zn oxide (In:Zn = 2:1), from site to site", "method": "Plane-wave PAW DFT in our DFT code, at the one k-point (¼, ¼, ¼) and at the film's own fixed lattice. r²SCAN found the structures, with the middle of a smooth cutoff at 330 eV in the searches and then at 540 eV. HSE06, DD-PBE0 and HISS are single points at those structures, at 510 eV. DD-PBE0 has 1/ε∞ = 0.246 of exact exchange, by the film's calculated ε∞, and HISS is a double range-separated hybrid. An even number of electrons was relaxed without spin, and then tested for a lower magnetic state in r²SCAN, but not in the hybrids. \"HSE06, relaxed\" is no single point, but has each structure converged again in HSE06. At each charge DFT relaxed starting structures about the site. Where a first round of those gave a form of the wanted sort, with an even number of electrons, a learned potential proposed more. The lowest form of that sort was taken, which needn't be the lowest in the cell. Where hops were searched, it then settled, step by step, into any lower minimum that it reaches with its charge kept, either over less than 0.2 eV or, if that minimum is no hop away, by a way no higher than its lowest hop. The film wasn't annealed about it. Only the ion F⁻ was searched, between the film's atoms or in the place of an O that it pushes out. The first starts lay within about 3.5 Å of the chosen O, and were followed wherever they relaxed to. A hop moves the defect by over 1.5 Å, or changes which anions are bonded to each other. It keeps its charge all the way, and in r²SCAN has a barrier back of at least 0.15 eV. Ways on which the charge leaves for a band weren't aimed at, and don't count. A move of under 2.5 Å counts only if the ion both loses a metal and gains one. Changing places with an O was hardly searched. A hop may only cross the void that it's in, and leaving that can take several times as much, so the lowest doesn't show how mobile it is. A hop's barrier is r²SCAN's highest saddle over the start, with no zero-point energy or correction for images. Where it has several, those within 0.1 eV of that one were tested too, and some lower ones, as where its prefactor is large. Its rate adds the waiting time over any of them that lengthens the wait by a quarter or more in some method. An untested one may still be the slowest. A rate is along that one way, and counts no time in any minimum but the start. A hop's end may fall further. A single hop may be undone, so these aren't the activation energies of diffusion. Climbing-image nudged elastic bands (NEBs) ran towards the likeliest neighbouring minima. A saddle was sought at each hump, and any that converged was relaxed down both sides, until saddles, or NEBs with no hump, joined the two ends, or a few rounds had run. The lowest hops found are given, with each sort of end in turn. Rates are from harmonic transition-state theory with quantum modes and no thermal expansion, times Skodje and Truhlar's tunnelling factor for a parabolic barrier. A prefactor is one saddle's rate divided by exp(−barrier/kT), so it includes the zero-point energy, which the barrier leaves out. Every method's rate has r²SCAN's prefactor, in which any other mode within 15 cm⁻¹ of zero counts as 15. The modes are the whole cell's, at the lower cutoff. Structures and charges are r²SCAN's. A way that was still unjoined after a few rounds of NEBs was dropped, unless those put it under every joined hop, in which case more were run. In, Ga and Zn count as bonded to O, F or N within 2.65, 2.35 and 2.5 Å, and to Cl within 0.35 more. Two anions are bonded within 2.1 Å, or 2.3 with Cl. A metal's count of O leaves out an added O₂. Its bond to O is broken or made if it passes that length by 0.15 Å on both sides.", "film's_making": "The film is modelled by 8 cubic, periodic and stoichiometric cells of 168 atoms, with no surface and no hydrogen of their own. A learned potential cooled each from a melt, at 30 K/ps from 1,900 to 700 K, at no pressure. Most compositions were cooled more slowly, but those like this one then tend to crystallise. r²SCAN relaxed the cells to zero pressure, though a cube keeps a shear stress of about 1 GPa, and aged them: it put a vacancy (neutral, and +2) or a proton at each O, or a hydride beside each metal atom, relaxed, undid that and relaxed again, and kept any form that was over 0.04 eV lower with no O–O or metal–metal bond. A wider search can still find lower ones. A sputtered or ALD film isn't made so, and its structure may differ.", "known_errors": "At 14 sites of seven such defects in two compositions, r²SCAN's search was repeated with about twice the starts and paths. Two, of F and Cl in an O's place, found lower starts and hadn't ended. Of the others' 14 lowest barriers, eight stayed within 0.05 eV, and six fell, by 3 to 23%, so a lower hop is often missed. Converged again in cells four times as large, in r²SCAN at the lower cutoff, 13 barriers moved by 0.06 eV (root mean square; 4% of their mean), and one of them by about 20%. Another, which moves 26 atoms, didn't converge there. At the same structures, 94 r²SCAN barriers, none of them O₂'s, differed in VASP by 0.05 eV (root mean square; 4% of their mean), and the oxide ion's by 9%. Against the RPA at the same structures, 131 barriers of F, Cl, N₂ and the oxide ion differed by 8% in r²SCAN, 4% in HSE06, 5% in DD-PBE0 and 14% in HISS (root mean squares, over their mean of 1.3 eV). These defects' prefactors weren't tested, and nor was the harmonic approximation.", "lab_check": "We know of no measured barrier or rate that is surely this defect's, so these values are unchecked.", "cell": {"atoms": "In48 Zn24 O96", "side_Å": 13.0, "film's_density_g/cm³": 6.48}, "site": "cell 2, site 93, an O that was chosen at random, apart from its cell's others", "charges": [{"charge": "−1", "start": {"it_is": "a fluoride ion", "its_anions": [{"atom": "F", "its_metals_(and_how_many_O_each_has)": "In at 2.17 Å (4 O), In at 2.19 Å (5 O), In at 2.49 Å (5 O)", "Bader_charge_e": -0.8}]}, "search": "21 relaxations at neighbouring places, 27 NEBs and 27 saddles, some of which may be the same", "hops": [{"hop": "F moves to another place", "its_move_Å": 2.62, "its_metals": {"kept": "In", "lost": "In2", "gained": "In2"}, "saddles_on_the_way": 2, "film's_change": {"furthest_move": "F by 2.62 Å", "move_over_0.5_Å": "1 F, 4 O and 1 Zn", "bonds_broken": "2 In–O and 1 Zn–O", "bonds_made": "3 In–O and 2 Zn–O"}, "saddle": {"its_unstable_mode_moves_most": "O", "its_anions": [{"atom": "F", "its_metals_(and_how_many_O_each_has)": "In at 2.12 Å (5 O), In at 2.33 Å (4 O)", "Bader_charge_e": -0.79}], "moving_O's_metals": "Zn at 1.92 Å (4 O), In at 2.04 Å (5 O), In at 2.13 Å (5 O), Zn at 2.42 Å (5 O)", "atoms_within_3.5_Å_of_the_moving_O_xyz": "O 0.00 0.00 0.00; Zn -0.37 -1.71 0.79; In 0.50 0.22 -1.97; In 1.05 1.60 0.94; Zn -2.19 1.04 0.13; O -0.89 2.48 0.68; O 1.63 1.97 -1.09; F 1.59 -2.27 -0.73; O 1.49 0.33 2.54; O -1.14 -1.26 2.50; O -1.43 -0.37 -2.74; O -3.04 -0.63 -0.19; O -1.23 -2.88 -0.48", "imaginary_wavenumber_cm⁻¹": 68}, "end": {"it_is": "a fluoride ion", "its_anions": [{"atom": "F", "its_metals_(and_how_many_O_each_has)": "In at 2.04 Å (5 O), In at 2.34 Å (4 O), In at 2.45 Å (5 O)", "Bader_charge_e": -0.8}]}, "end_over_the_start_eV": {"r²SCAN": 0.67, "HSE06": 0.64, "DD-PBE0": 0.64, "HISS": 0.69}, "barrier_eV": {"r²SCAN": 0.84, "HSE06": 0.92, "DD-PBE0": 0.92, "HISS": 1.08, "HSE06, relaxed": 0.9}, "barrier's_range_across_methods": {"eV": 0.24, "percent_of_their_mean": 26}, "zero-point_change_eV": -0.04, "rates": {"100 °C": {"prefactor_THz": 32.0, "log10_of_the_rate_per_second": {"r²SCAN": 2.2, "HSE06": 1.1, "DD-PBE0": 1.1, "HISS": -1.1, "HSE06, relaxed": 1.3}, "range_in_decades": 3.2}, "250 °C": {"prefactor_THz": 28.0, "log10_of_the_rate_per_second": {"r²SCAN": 5.4, "HSE06": 4.6, "DD-PBE0": 4.6, "HISS": 3.1, "HSE06, relaxed": 4.7}, "range_in_decades": 2.3}, "400 °C": {"prefactor_THz": 27.0, "log10_of_the_rate_per_second": {"r²SCAN": 7.1, "HSE06": 6.6, "DD-PBE0": 6.6, "HISS": 5.4, "HSE06, relaxed": 6.7}, "range_in_decades": 1.8}}, "notes": ["At the end, relaxing in HSE06 led to another structure, with a move of 0.7 Å, so that has no value."]}, {"hop": "F moves to another place", "its_move_Å": 3.1, "its_metals": {"kept": "none", "lost": "In3", "gained": "In2Zn"}, "saddles_on_the_way": 2, "film's_change": {"furthest_move": "F by 3.10 Å", "move_over_0.5_Å": "1 F and 4 O", "bonds_broken": "1 In–O", "bonds_made": "1 In–O and 1 Zn–O"}, "saddle": {"its_unstable_mode_moves_most": "F", "its_anions": [{"atom": "F", "its_metals_(and_how_many_O_each_has)": "In at 2.31 Å (6 O), Zn at 2.38 Å (4 O), In at 2.44 Å (5 O)", "Bader_charge_e": -0.83}], "atoms_within_3.5_Å_of_the_moving_F_xyz": "F 0.00 0.00 0.00; In -1.24 -1.92 -0.38; Zn 0.80 0.02 -2.24; In -0.25 2.40 -0.35; O 0.39 -1.74 -1.67; O 0.39 1.84 1.63; O -2.11 -0.63 1.20; O 1.53 1.67 -1.18; Zn -1.04 0.55 2.29; In 2.37 1.29 0.83; O -2.24 2.00 -0.87; In 1.37 -2.09 1.99; O 2.84 -0.94 1.16; O 0.50 -0.60 3.17; O 0.18 -3.29 0.78", "imaginary_wavenumber_cm⁻¹": 135}, "end": {"it_is": "a fluoride ion", "its_anions": [{"atom": "F", "its_metals_(and_how_many_O_each_has)": "Zn at 2.07 Å (4 O), In at 2.23 Å (5 O), In at 2.60 Å (6 O)", "Bader_charge_e": -0.81}]}, "end_over_the_start_eV": {"r²SCAN": 0.26, "HSE06": 0.35, "DD-PBE0": 0.35, "HISS": 0.59}, "barrier_eV": {"r²SCAN": 0.96, "HSE06": 1.12, "DD-PBE0": 1.11, "HISS": 1.4, "HSE06, relaxed": 1.11}, "barrier's_range_across_methods": {"eV": 0.45, "percent_of_their_mean": 39}, "zero-point_change_eV": -0.07, "rates": {"100 °C": {"prefactor_THz": 130.0, "log10_of_the_rate_per_second": {"r²SCAN": 1.2, "HSE06": -1.0, "DD-PBE0": -0.9, "HISS": -4.8, "HSE06, relaxed": -0.8}, "range_in_decades": 6.0}, "250 °C": {"prefactor_THz": 100.0, "log10_of_the_rate_per_second": {"r²SCAN": 4.8, "HSE06": 3.2, "DD-PBE0": 3.3, "HISS": 0.5, "HSE06, relaxed": 3.3}, "range_in_decades": 4.3}, "400 °C": {"prefactor_THz": 90.0, "log10_of_the_rate_per_second": {"r²SCAN": 6.8, "HSE06": 5.6, "DD-PBE0": 5.6, "HISS": 3.4, "HSE06, relaxed": 5.7}, "range_in_decades": 3.3}}, "notes": ["At the end, relaxing in HSE06 led to another structure, with a move of 0.7 Å, so that has no value."]}], "barriers_of_the_other_hops_that_were_found,_in_r²SCAN_at_the_lower_cutoff_eV": [1.72, 1.84]}], "note_on_the_runs": "A run of rough relaxations has up to four, with the time of all and the steps of the longest.", "run_times": ["rough r²SCAN relaxations of a search, in our DFT code, 6 runs (169 atoms): 136 to 916 s each on 4 vCPUs (AMD EPYC).", "rough r²SCAN bands, with their saddles and descents, in our DFT code, 27 runs (169 atoms): 319 to 5,465 s each on 4 vCPUs (AMD EPYC, Intel Xeon).", "r²SCAN saddle search and single point, in our DFT code, 2 runs (169 atoms): 337 to 447 s each on 8 vCPUs (AMD EPYC, Intel Xeon).", "single points in HSE06, DD-PBE0, HISS, with the search for lower states, in our DFT code, 4 runs (169 atoms): 40 to 79 s each on one H100.", "HSE06 saddle search and single point, in our DFT code, 2 runs (169 atoms): 32 to 33 s each on one H100.", "r²SCAN relaxation and single point, in our DFT code, 2 runs (169 atoms): 251 to 296 s each on 8 vCPUs (AMD EPYC, Intel Xeon).", "HSE06 relaxation and single point, in our DFT code, 2 runs (169 atoms): 22 to 26 s each on one H100.", "the whole cell's rough r²SCAN force constants, by finite differences, in our DFT code, 3 runs (169 atoms): 203 to 214 s each on one H100."]}